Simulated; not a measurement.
{"formula": "Sc3Ru2Zn", "space_group": "P-3m1", "property": "plasma frequency and Fermi velocity", "method": {"name": "r²SCAN", "program": "The DFT code and BoltzTraP2 26.3.1", "known_error": "In our tests on 28 metals, its plasma frequencies missed the measured ones by 13% in the median and were mostly too high, most of all in the magnets Fe and FeSn, at 1.7 and 2.6 times the measured."}, "notes": ["BoltzTraP2 interpolated the bands from 2234 irreducible k-points. The sums over the Fermi surface are at 300 K, without spin–orbit coupling. The plasma frequency is Drude's, unscreened. All electrons are taken to have one mean free path λ, which isn't calculated. Correlations that make electrons heavier are left out."], "values": {"plasma_frequency_eV": 3.48, "rms_fermi_velocity_1e5_m_per_s": 4.45, "resistivity_times_mean_free_path_1e-16_ohm_m2": 18.8, "lowest_plasma_frequency_eV": 3.0, "highest_plasma_frequency_eV": 3.69, "resistivity_times_mean_free_path_along_best_axis_1e-16_ohm_m2": 16.7, "resistivity_times_mean_free_path_along_worst_axis_1e-16_ohm_m2": 25.2}, "structure": {"cell": {"a": 4.577, "c": 11.152}, "sites": [["Sc", "2c", 0, 0, 0.2414], ["Sc", "2d", "1/3", "2/3", 0.0758], ["Sc", "2d", "1/3", "2/3", 0.5842], ["Ru", "1a", 0, 0, 0], ["Ru", "1b", 0, 0, 0.5], ["Ru", "2d", "1/3", "2/3", 0.8292], ["Zn", "2d", "1/3", "2/3", 0.327]], "relaxed_in": "r²SCAN", "starting_structure": "a guess, made by putting other elements into another crystal's structure, and relaxing or resizing it with learned potentials"}, "ground_state": {"method": "r²SCAN", "program": "dft", "energy_above_hull_meV_per_atom": 11, "magnetic_order": "none"}, "notes_on_the_results": {"notes": ["The plasma frequency is 3.69 eV in the ab plane and 3.00 along c, with a root mean square of 3.48. On their own k-mesh, these sums have 0.39 states per eV and atom at the Fermi level.", "The resistivity times λ is 16.7 × 10⁻¹⁶ Ω m² in the ab plane and 25.2 along c, with a harmonic mean of 18.8.", "The remaining notes are on the crystal's structure and ground state.", "Another structure of this formula, one built by analogy with a form of Sc₃MgRu₂, in space group P4/mmm, lies 9 meV per atom below the crystal."]}, "run_times": {"this_property": ["r²SCAN single point with band energies (12 atoms, 243 k-points, bands at 54 k-points): 23 s on 4 vCPUs (Intel Xeon).", "r²SCAN single point with band energies, 9 runs (12 atoms, 243 k-points): from 14 s (bands at 119 k-points) to 37 s (bands at 320 k-points) on 16 vCPUs (Intel Xeon), summing to 3.8 min.", "BoltzTraP2, band interpolation and Boltzmann transport, 5 runs (12 atoms, 5 bands): from 3 s (54 irreducible k-points) to 33 s (2,234 irreducible k-points) on 4 vCPUs (Intel Xeon), summing to 49 s.", "Together these used 65 vCPU-minutes."]}}